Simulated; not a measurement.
{"material": "P31c Si₃N₄(10-10) on R-3m GeSb₂Te₄(0001)", "family": "junctions of semiconductors and insulators", "design": {"substrate": "GeSb2Te4", "film": "Si3N4 P31c", "fit": 1}, "method": "One abrupt interface between two stoichiometric slabs in vacuum, at 0 K, with the film strained to the substrate. Indices are on the axes of each space group's standard setting. Each crystal was relaxed beforehand in r²SCAN+rVV10 in VASP. The learned potential PET-MAD ranked its faces and endings, and with D3 chose the arrangement, and but for magnetic metals and some other magnets set the film's thinning and inner displacements and each slab's far face, which DFT holds as they are. r²SCAN+rVV10 in our DFT code (PAW, 480 eV, dipole correction) relaxed up to 6 Å on each side of the interface, and the same atoms of each slab alone, for up to three pairs of endings. The values are those of the pair with the highest work of separation less the cost of its two cuts, which is the potential's less what the bare slabs gain in DFT. Band edges are those of the unstrained bulk crystals in HSE06, plus any spin–orbit shift, lined up by the atoms' potentials in each slab's middle, and followed to the interface along any field there. The spin–orbit shifts of GeSb₂Te₄ are HSE06's own, on that build. They're how far the whole zone's edges move, against the mean potential, when the coupling is turned on.", "check_against_measurements": {"summary": "The valence offsets were compared with published measurements on 103 pairs, whatever face was measured, and the conduction offsets on 40, many of them derived from measured gaps. They were 0.91 and 0.93 eV off (root mean square). Half of the valence offsets were within 0.38 eV, but 19 missed by over 1 eV, and the worst by 3.9 eV. Sorted afterwards, those with a face that is said to be made neutral by a partly filled plane, or with a warning of a field, did no better than predicting no change, and those with a gap of over 6 eV were about 1.2 eV off. The work and the dipole are unchecked. About a fifth of the library was added after this comparison: most of its magnets, ordered alloys and semimetals, every crystal of over 24 atoms, and those with Pr, Nd or a noble gas.", "properties": {"valence offset": {"bar": "missed, with a mean error in a change of 0.92 eV, against a bar of 0.35 and 1.76 for predicting no change", "least_change_taken_as_resolved": "0.95 eV"}, "conduction offset": {"bar": "missed, with a mean error in a change of 0.70 eV, against a bar of 0.35 and 1.42 for predicting no change", "least_change_taken_as_resolved": "0.95 eV"}}}, "known_limit": "Our DFT code often warns that a k-mesh, which is shifted off Γ, lacks the crystal's symmetry. For 107 bulk crystals with that warning, the HSE06 gaps were within 0.1 eV of VASP's. Its effect on the slabs is untested.", "warnings": ["GeSb₂Te₄ is a small ordered cell, which stands for a crystal whose mixed atoms are usually disordered. Its gap and band edges may differ from a random one's by a few tenths of an eV.", "Only those faces of Si₃N₄ that have small cells were tried, so it may have one of lower energy.", "Nothing tests how far the two crystals would react in time, or whether this interface could be grown. Other faces, endings or oxygen contents can give very different values."], "caution": "Some of these results are doubtful; see the notes after them.", "substrate": {"formula": "GeSb2Te4", "space_group": "R-3m", "lattice_lengths_A": [4.26, 4.26, 41.25], "face": "(0001)", "cells_in_the_ending": 1, "outer_planes_before_relaxing": "Te, Sb at 1.7 Å", "on_the_relaxed_bare_face": "each element's outermost atom lies at a depth of 0.0 Å for Te, 1.7 Å for Sb and 5.4 Å for Ge", "hse06_gap_eV": 0.12, "r2scan_rvv10_gap_without_spin_orbit_coupling_eV": 0.31, "spin_orbit_coupling_included": true, "bare_ionisation_energy_eV": 4.57, "bare_electron_affinity_eV": 4.44}, "film": {"formula": "Si3N4", "space_group": "P31c", "lattice_lengths_A": [7.744, 7.744, 5.614], "face": "(10-10)", "cells_in_the_ending": 1, "outer_planes_before_relaxing": "Si, SiN at 0.7 Å, N₄ at 1.2 Å, Si at 1.7 Å (the cut goes through a plane of Si₂, and leaves it partly filled, with Si)", "on_the_relaxed_bare_face": "each element's outermost atom lies at a depth of 0.0 Å for Si and 0.1 Å for N", "note": "The lattice lengths are the unstrained crystal's, and the bare levels the strained film's.", "hse06_gap_eV": 6.14, "r2scan_rvv10_gap_without_spin_orbit_coupling_eV": 5.31, "spin_orbit_coupling_included": false, "bare_ionisation_energy_eV": 6.54, "bare_electron_affinity_eV": 0.39}, "fit": "3 cells of Si₃N₄(10-10) on 8 of GeSb₂Te₄(0001), with [1-210] along [10-10], in 125.7 Å² and 364 atoms; the film is strained by +1.2% and −4.7% in the plane and +1.2% along its normal", "values": {"valence_offset_eV": -2.03, "conduction_offset_eV": 3.99, "work_of_separation_J_per_m2": 0.94, "shortest_distance_across_A": 2.05, "interface_dipole_eV": -0.06, "alignment": "straddling (type I), with the lower conduction edge in GeSb₂Te₄ and the higher valence edge in GeSb₂Te₄"}, "standard_errors": {}, "definitions": {"valence_offset_eV": "The film's valence edge less the substrate's.", "conduction_offset_eV": "The film's conduction edge less the substrate's.", "work_of_separation_J_per_m2": "The energy to part the interface into two relaxed slabs, with the film still strained.", "shortest_distance_across_A": "The shortest distance between an atom of the substrate and one of the film.", "interface_dipole_eV": "How far joining raises the film's levels against the substrate's, from where a common vacuum level puts them."}, "search": ["the learned potential PET-MAD, with D3's dispersion, relaxed 32 placings of 2 pairs of endings, and has a work of separation of 0.99 J/m² for this one", "GeSb₂Te₄ ends, before relaxing and in one cell of its face, in Te, Sb at 1.7 Å", "Si₃N₄ ends, before relaxing and in one cell of its face, in Si, SiN at 0.7 Å, N₄ at 1.2 Å, Si at 1.7 Å (the cut goes through a plane of Si₂, and leaves it partly filled, with Si)"], "other_endings": ["in the same DFT with Si₃N₄ ending in N₂, Si₂N at 0.5 Å, Si at 1.1 Å, Si at 1.7 Å (the cut goes through a plane of N₄, and leaves it partly filled, with N₂), which ranks 0.71 J/m² behind: valence offset −3.53 eV, conduction offset +2.49 eV, dipole +0.21 eV and work of separation 0.23 J/m², with a bare ionisation energy of 8.31 eV for Si₃N₄ and N–Te nearest across (its joined cell's furthest atom, of N, moved 1.27 Å; less sure, for a rearranged joined cell and a rearranged bare slab)"], "bonding": "shortest distance across 2.05 Å (N–Te, the film's atom first); contacts within 1.17 times their covalent radii and 0.7 Å of both atoms' shortest: N–Te 1.6 per nm² at 2.05–2.06 Å, Si–Te 2.4 per nm² at 2.51–2.57 Å", "structure": {"cell_A": [[0.0, 7.378, 0.0], [-17.039, 0.0, 0.0], [0.0, 0.0, 60.48]], "symbols": "Te Sb Te Ge Te Sb Te Te Sb Te Ge Te Sb Te Te Sb Te Ge Te Sb Te Te Sb Te Ge Te Sb Te Te Sb Te Ge Te Sb Te Te Sb Te Ge Te Sb Te Te Sb Te Ge Te Sb Te Te Sb Te Ge Te Sb Te Te Sb Te Ge Te Sb Te Te Sb Te Ge Te Sb Te Te Sb Te Ge Te Sb Te Te Sb Te Ge Te Sb Te Te Sb Te Ge Te Sb Te Te Sb Te Ge Te Sb Te Te Sb Te Ge Te Sb Te Te Sb Te Ge Te Sb Te Si Si N N N N N Si Si Si Si N N N N N N Si Si Si Si N N N N N Si Si Si Si N N N N N Si Si Si Si N N N N N N Si Si Si Si N N N N N Si Si Si Si N N N N N Si Si Si Si N N N N N N Si Si Si Si N N N N N Si Si Si Si N N N N N Si Si Si Si N N N N N N Si Si Si Si N N N N N Si Si Si Si N N N N N Si Si Si Si N N N N N N Si Si Si Si N N N N N Si Si Si Si N N N N N Si Si Si Si N N N N N N Si Si Si Si N N N N N Si Si Si Si N N N N N Si Si Si Si N N N N N N Si Si Si Si N N N N N Si Si Si Si N N N N N Si Si Si Si N N N N N N Si Si Si Si N N N N N Si Si Si Si N N N N N Si Si Si Si N N N N N N Si Si Si Si N N N N N Si Si", "substrate_atoms": 112, "positions_from_the_learned_potential_A": [[-12.78, 2.46, 7.14], [-10.64, 1.23, 8.84], [-12.78, 0.0, 10.85], [-12.78, 2.46, 12.51], [-10.65, 1.23, 14.19], [-10.65, 3.69, 16.2], [-12.78, 2.46, 17.9], [-10.65, 1.23, 20.86], [-12.78, 0.0, 22.56], [-12.78, 2.46, 24.57], [-10.65, 1.23, 26.26], [-10.61, 3.72, 27.79], [-12.7, 2.48, 29.81], [-10.75, 1.17, 31.46], [-14.91, 6.15, 7.14], [-12.77, 4.92, 8.84], [-14.91, 3.69, 10.85], [-14.91, 6.15, 12.51], [-12.78, 4.92, 14.19], [-12.78, 7.38, 16.2], [-14.91, 6.15, 17.9], [-12.78, 4.92, 20.86], [-14.91, 3.69, 22.56], [-14.91, 6.15, 24.57], [-12.78, 4.92, 26.26], [-12.75, 0.0, 27.86], [-14.91, 5.88, 29.84], [-12.76, 4.88, 31.59], [-8.52, 2.46, 7.14], [-6.38, 1.23, 8.84], [-8.52, 0.0, 10.85], [-8.52, 2.46, 12.51], [-6.39, 1.23, 14.19], [-6.39, 3.69, 16.2], [-8.52, 2.46, 17.9], [-6.39, 1.23, 20.86], [-8.52, 0.0, 22.56], [-8.52, 2.46, 24.57], [-6.39, 1.23, 26.26], [-6.38, 3.74, 27.97], [-8.63, 2.48, 29.91], [-6.78, 1.22, 31.76], [-10.65, 6.15, 7.14], [-8.51, 4.92, 8.84], [-10.65, 3.69, 10.85], [-10.65, 6.15, 12.51], [-8.52, 4.92, 14.19], [-8.52, 7.38, 16.2], [-10.65, 6.15, 17.9], [-8.52, 4.92, 20.86], [-10.65, 3.69, 22.56], [-10.65, 6.15, 24.57], [-8.52, 4.92, 26.26], [-8.49, 7.38, 27.92], [-10.67, 6.09, 29.88], [-8.62, 4.87, 31.73], [-4.26, 2.46, 7.14], [-2.12, 1.23, 8.84], [-4.26, 0.0, 10.85], [-4.26, 2.46, 12.51], [-2.13, 1.23, 14.19], [-2.13, 3.69, 16.2], [-4.26, 2.46, 17.9], [-2.13, 1.23, 20.86], [-4.26, 0.0, 22.56], [-4.26, 2.46, 24.57], [-2.13, 1.23, 26.26], [-2.23, 3.67, 27.94], [-4.17, 2.62, 29.95], [-1.91, 1.35, 31.48], [-6.39, 6.15, 7.14], [-4.25, 4.92, 8.84], [-6.39, 3.69, 10.85], [-6.39, 6.15, 12.51], [-4.26, 4.92, 14.19], [-4.26, 7.38, 16.2], [-6.39, 6.15, 17.9], [-4.26, 4.92, 20.86], [-6.39, 3.69, 22.56], [-6.39, 6.15, 24.57], [-4.26, 4.92, 26.26], [-4.28, 0.06, 27.89], [-6.45, 5.97, 30.07], [-4.22, 4.95, 31.87], [-17.04, 2.46, 7.14], [-14.9, 1.23, 8.84], [-17.04, 0.0, 10.85], [-17.04, 2.46, 12.51], [-14.91, 1.23, 14.19], [-14.91, 3.69, 16.2], [-17.04, 2.46, 17.9], [-14.91, 1.23, 20.86], [-17.04, 0.0, 22.56], [-17.04, 2.46, 24.57], [-14.91, 1.23, 26.26], [-14.87, 3.74, 27.83], [-16.99, 4.07, 30.92], [-14.68, 1.34, 31.5], [-2.13, 6.15, 7.14], [-17.03, 4.92, 8.84], [-2.13, 3.69, 10.85], [-2.13, 6.15, 12.51], [-0.0, 4.92, 14.19], [-0.0, 7.38, 16.2], [-2.13, 6.15, 17.9], [-0.0, 4.92, 20.86], [-2.13, 3.69, 22.56], [-2.13, 6.15, 24.57], [-0.0, 4.92, 26.26], [-0.01, 0.02, 27.87], [-2.11, 5.86, 29.94], [-16.9, 5.93, 32.99], [-5.4, 1.69, 53.34], [-2.43, 3.2, 52.77], [-1.37, 1.95, 53.22], [-4.1, 2.57, 52.84], [-1.91, 4.68, 53.04], [-16.87, 0.1, 52.77], [-2.75, 7.0, 52.43], [-1.43, 0.52, 52.18], [-4.24, 7.11, 51.67], [-4.21, 2.57, 51.03], [-2.45, 5.39, 51.63], [-4.13, 5.6, 50.94], [-2.68, 3.28, 50.89], [-1.37, 1.0, 50.52], [-4.26, 0.98, 50.49], [-16.97, 3.33, 50.5], [-1.25, 5.71, 50.34], [-5.4, 4.95, 50.01], [-1.39, 2.6, 49.98], [-1.43, 7.12, 49.38], [-4.27, 0.68, 48.83], [-0.03, 7.27, 48.37], [-2.84, 7.18, 48.4], [-5.11, 4.73, 48.29], [-1.35, 2.66, 48.24], [-4.16, 2.13, 47.92], [-5.48, 3.2, 47.63], [-5.47, 6.03, 47.23], [-2.64, 2.34, 47.12], [-2.64, 6.89, 46.71], [-1.32, 5.82, 46.42], [-4.19, 6.35, 46.11], [-2.27, 1.05, 46.05], [-0.01, 3.52, 45.94], [-2.87, 3.57, 45.93], [-1.44, 4.4, 45.47], [-4.29, 3.46, 44.94], [-4.29, 6.29, 44.37], [-2.59, 1.26, 44.36], [-4.15, 1.99, 44.09], [-2.84, 7.04, 43.8], [-1.45, 4.69, 43.78], [-4.29, 4.7, 43.78], [-0.0, 7.04, 43.75], [-1.31, 1.99, 43.47], [-5.43, 1.26, 43.19], [-1.45, 6.29, 43.18], [-1.45, 3.46, 42.61], [-4.28, 4.39, 42.08], [-0.03, 3.57, 41.63], [-2.85, 3.52, 41.62], [-5.11, 1.04, 41.51], [-1.35, 6.35, 41.45], [-4.16, 5.82, 41.13], [-5.48, 6.89, 40.84], [-5.47, 2.34, 40.44], [-2.64, 6.03, 40.33], [-2.64, 3.2, 39.92], [-1.32, 2.13, 39.63], [-4.21, 2.7, 39.3], [-2.28, 4.74, 39.26], [-0.0, 7.18, 39.16], [-2.87, 7.27, 39.17], [-1.43, 0.69, 38.72], [-4.28, 7.13, 38.16], [-4.26, 2.61, 37.56], [-2.61, 4.96, 37.57], [-4.12, 5.71, 37.22], [-2.79, 3.35, 37.06], [-1.39, 1.01, 37.07], [-4.19, 1.01, 37.04], [-16.89, 3.36, 36.6], [-1.33, 5.64, 36.68], [-5.34, 5.34, 35.95], [-1.44, 2.57, 36.46], [-1.4, 7.14, 35.89], [-4.21, 0.52, 35.37], [-16.88, 6.95, 35.23], [-2.64, 0.05, 34.78], [-4.87, 4.62, 34.48], [-1.31, 2.5, 34.71], [-4.17, 1.91, 34.33], [-5.29, 3.08, 34.77], [-2.53, 1.57, 33.91], [-11.08, 1.69, 53.34], [-8.11, 3.2, 52.77], [-7.05, 1.95, 53.22], [-9.77, 2.57, 52.84], [-7.59, 4.68, 53.04], [-5.51, 0.1, 52.77], [-8.43, 7.0, 52.43], [-7.11, 0.52, 52.18], [-9.92, 7.11, 51.67], [-9.89, 2.57, 51.03], [-8.13, 5.39, 51.63], [-9.81, 5.6, 50.94], [-8.36, 3.28, 50.89], [-7.05, 1.0, 50.52], [-9.94, 0.98, 50.49], [-5.61, 3.33, 50.5], [-6.93, 5.71, 50.34], [-11.08, 4.95, 50.01], [-7.07, 2.6, 49.98], [-7.1, 7.12, 49.38], [-9.95, 0.68, 48.83], [-5.71, 7.27, 48.37], [-8.52, 7.18, 48.4], [-10.79, 4.73, 48.29], [-7.03, 2.66, 48.24], [-9.84, 2.13, 47.92], [-11.16, 3.2, 47.63], [-11.15, 6.03, 47.23], [-8.32, 2.34, 47.12], [-8.32, 6.89, 46.71], [-7.0, 5.82, 46.42], [-9.87, 6.35, 46.11], [-7.95, 1.05, 46.05], [-5.69, 3.52, 45.94], [-8.55, 3.57, 45.93], [-7.12, 4.4, 45.47], [-9.97, 3.46, 44.94], [-9.97, 6.29, 44.37], [-8.27, 1.26, 44.36], [-9.83, 1.99, 44.09], [-8.52, 7.04, 43.8], [-7.13, 4.69, 43.78], [-9.97, 4.7, 43.78], [-5.68, 7.04, 43.75], [-6.99, 1.99, 43.47], [-11.11, 1.26, 43.19], [-7.13, 6.29, 43.18], [-7.13, 3.46, 42.61], [-9.96, 4.39, 42.08], [-5.71, 3.57, 41.63], [-8.53, 3.52, 41.62], [-10.79, 1.04, 41.51], [-7.03, 6.35, 41.45], [-9.84, 5.82, 41.13], [-11.16, 6.89, 40.84], [-11.15, 2.34, 40.44], [-8.32, 6.03, 40.33], [-8.32, 3.2, 39.92], [-7.0, 2.13, 39.63], [-9.9, 2.7, 39.3], [-7.97, 4.74, 39.25], [-5.68, 7.19, 39.16], [-8.56, 7.27, 39.18], [-7.12, 0.68, 38.72], [-9.95, 7.12, 38.15], [-9.94, 2.61, 37.54], [-8.26, 4.95, 37.54], [-9.78, 5.7, 37.19], [-8.46, 3.33, 37.06], [-7.08, 0.98, 37.06], [-9.88, 1.0, 37.03], [-5.53, 3.31, 36.64], [-6.98, 5.61, 36.63], [-10.99, 5.36, 35.88], [-7.09, 2.56, 36.48], [-7.06, 7.12, 35.86], [-9.87, 0.54, 35.36], [-5.54, 6.96, 35.15], [-8.32, 0.04, 34.76], [-10.59, 4.65, 34.4], [-6.95, 2.51, 34.74], [-9.77, 1.95, 34.34], [-10.95, 3.11, 34.71], [-8.12, 1.57, 33.96], [-16.76, 1.69, 53.34], [-13.79, 3.2, 52.77], [-12.73, 1.95, 53.22], [-15.45, 2.57, 52.84], [-13.27, 4.68, 53.04], [-11.19, 0.1, 52.77], [-14.11, 7.0, 52.43], [-12.79, 0.52, 52.18], [-15.6, 7.11, 51.67], [-15.57, 2.57, 51.03], [-13.81, 5.39, 51.63], [-15.49, 5.6, 50.94], [-14.04, 3.28, 50.89], [-12.73, 1.0, 50.52], [-15.62, 0.98, 50.49], [-11.29, 3.33, 50.5], [-12.61, 5.71, 50.34], [-16.76, 4.95, 50.01], [-12.75, 2.6, 49.98], [-12.78, 7.12, 49.38], [-15.63, 0.68, 48.83], [-11.39, 7.27, 48.37], [-14.2, 7.18, 48.4], [-16.47, 4.73, 48.29], [-12.71, 2.66, 48.24], [-15.52, 2.13, 47.92], [-16.84, 3.2, 47.63], [-16.83, 6.03, 47.23], [-14.0, 2.34, 47.12], [-14.0, 6.89, 46.71], [-12.68, 5.82, 46.42], [-15.55, 6.35, 46.11], [-13.63, 1.05, 46.05], [-11.37, 3.52, 45.94], [-14.23, 3.57, 45.93], [-12.8, 4.4, 45.47], [-15.65, 3.46, 44.94], [-15.65, 6.29, 44.37], [-13.95, 1.26, 44.36], [-15.51, 1.99, 44.09], [-14.2, 7.04, 43.8], [-12.81, 4.69, 43.78], [-15.65, 4.7, 43.78], [-11.36, 7.04, 43.75], [-12.67, 1.99, 43.47], [-16.79, 1.26, 43.19], [-12.81, 6.29, 43.18], [-12.81, 3.46, 42.61], [-15.64, 4.39, 42.08], [-11.39, 3.57, 41.63], [-14.21, 3.52, 41.62], [-16.47, 1.04, 41.51], [-12.71, 6.35, 41.45], [-15.52, 5.82, 41.13], [-16.84, 6.89, 40.84], [-16.83, 2.34, 40.44], [-14.0, 6.03, 40.33], [-14.0, 3.2, 39.92], [-12.68, 2.13, 39.63], [-15.58, 2.72, 39.3], [-13.64, 4.74, 39.25], [-11.36, 7.18, 39.15], [-14.22, 7.28, 39.19], [-12.78, 0.69, 38.7], [-15.62, 7.13, 38.2], [-15.59, 2.63, 37.56], [-13.89, 4.95, 37.54], [-15.45, 5.7, 37.26], [-14.13, 3.34, 37.01], [-12.78, 0.98, 37.05], [-15.58, 1.02, 37.08], [-11.21, 3.28, 36.58], [-12.65, 5.62, 36.6], [-16.73, 5.28, 36.14], [-12.76, 2.54, 36.4], [-12.73, 7.14, 35.84], [-15.54, 0.54, 35.43], [-11.22, 7.0, 35.12], [-14.03, 0.05, 34.77], [-16.4, 4.66, 34.52], [-12.63, 2.46, 34.63], [-15.53, 1.96, 34.44], [-16.73, 3.06, 34.75], [-13.9, 1.58, 33.9]], "relaxed_positions_A": [[-12.78, 2.46, 7.14], [-10.64, 1.23, 8.84], [-12.78, 0.0, 10.85], [-12.78, 2.46, 12.51], [-10.65, 1.23, 14.19], [-10.65, 3.69, 16.2], [-12.78, 2.46, 17.9], [-10.65, 1.23, 20.86], [-12.78, 0.0, 22.56], [-12.78, 2.46, 24.57], [-10.65, 1.23, 26.26], [-10.62, 3.72, 27.82], [-12.73, 2.44, 29.8], [-10.76, 1.19, 31.45], [-14.91, 6.15, 7.14], [-12.77, 4.92, 8.84], [-14.91, 3.69, 10.85], [-14.91, 6.15, 12.51], [-12.78, 4.92, 14.19], [-12.78, 7.38, 16.2], [-14.91, 6.15, 17.9], [-12.78, 4.92, 20.86], [-14.91, 3.69, 22.56], [-14.91, 6.15, 24.57], [-12.78, 4.92, 26.26], [-12.72, 0.03, 27.83], [-14.76, 5.84, 29.87], [-12.74, 4.86, 31.65], [-8.52, 2.46, 7.14], [-6.38, 1.23, 8.84], [-8.52, 0.0, 10.85], [-8.52, 2.46, 12.51], [-6.39, 1.23, 14.19], [-6.39, 3.69, 16.2], [-8.52, 2.46, 17.9], [-6.39, 1.23, 20.86], [-8.52, 0.0, 22.56], [-8.52, 2.46, 24.57], [-6.39, 1.23, 26.26], [-6.37, 3.75, 27.99], [-8.67, 2.44, 29.82], [-6.8, 1.26, 31.77], [-10.65, 6.15, 7.14], [-8.51, 4.92, 8.84], [-10.65, 3.69, 10.85], [-10.65, 6.15, 12.51], [-8.52, 4.92, 14.19], [-8.52, 7.38, 16.2], [-10.65, 6.15, 17.9], [-8.52, 4.92, 20.86], [-10.65, 3.69, 22.56], [-10.65, 6.15, 24.57], [-8.52, 4.92, 26.26], [-8.48, 7.42, 27.99], [-10.63, 6.06, 29.98], [-8.85, 4.93, 32.1], [-4.26, 2.46, 7.14], [-2.12, 1.23, 8.84], [-4.26, 0.0, 10.85], [-4.26, 2.46, 12.51], [-2.13, 1.23, 14.19], [-2.13, 3.69, 16.2], [-4.26, 2.46, 17.9], [-2.13, 1.23, 20.86], [-4.26, 0.0, 22.56], [-4.26, 2.46, 24.57], [-2.13, 1.23, 26.26], [-2.17, 3.66, 27.89], [-4.12, 2.43, 29.66], [-1.86, 1.33, 31.47], [-6.39, 6.15, 7.14], [-4.25, 4.92, 8.84], [-6.39, 3.69, 10.85], [-6.39, 6.15, 12.51], [-4.26, 4.92, 14.19], [-4.26, 7.38, 16.2], [-6.39, 6.15, 17.9], [-4.26, 4.92, 20.86], [-6.39, 3.69, 22.56], [-6.39, 6.15, 24.57], [-4.26, 4.92, 26.26], [-4.29, 0.12, 27.98], [-6.55, 5.89, 30.72], [-4.43, 5.26, 32.59], [-17.04, 2.46, 7.14], [-14.9, 1.23, 8.84], [-17.04, 0.0, 10.85], [-17.04, 2.46, 12.51], [-14.91, 1.23, 14.19], [-14.91, 3.69, 16.2], [-17.04, 2.46, 17.9], [-14.91, 1.23, 20.86], [-17.04, 0.0, 22.56], [-17.04, 2.46, 24.57], [-14.91, 1.23, 26.26], [-14.89, 3.71, 27.82], [-16.79, 4.12, 30.93], [-14.66, 1.25, 31.5], [-2.13, 6.15, 7.14], [-17.03, 4.92, 8.84], [-2.13, 3.69, 10.85], [-2.13, 6.15, 12.51], [0.0, 4.92, 14.19], [0.0, 7.38, 16.2], [-2.13, 6.15, 17.9], [0.0, 4.92, 20.86], [-2.13, 3.69, 22.56], [-2.13, 6.15, 24.57], [0.0, 4.92, 26.26], [-0.14, -0.04, 28.03], [-1.8, 5.86, 29.88], [-17.08, 5.93, 33.03], [-5.41, 1.69, 53.36], [-2.44, 3.2, 52.79], [-1.38, 1.95, 53.25], [-4.11, 2.57, 52.87], [-1.92, 4.68, 53.06], [-16.88, 0.1, 52.8], [-2.77, 7.0, 52.45], [-1.44, 0.52, 52.2], [-4.25, 7.11, 51.69], [-4.22, 2.57, 51.05], [-2.46, 5.39, 51.65], [-4.15, 5.6, 50.96], [-2.69, 3.28, 50.92], [-1.38, 1.0, 50.54], [-4.27, 0.98, 50.51], [-16.98, 3.33, 50.53], [-1.26, 5.71, 50.36], [-5.41, 4.95, 50.03], [-1.41, 2.6, 50.0], [-1.44, 7.12, 49.41], [-4.28, 0.68, 48.85], [-0.04, 7.27, 48.4], [-2.85, 7.18, 48.42], [-5.12, 4.73, 48.32], [-1.36, 2.66, 48.26], [-4.18, 2.13, 47.94], [-5.49, 3.2, 47.65], [-5.49, 6.03, 47.25], [-2.65, 2.34, 47.14], [-2.65, 6.89, 46.73], [-1.33, 5.82, 46.45], [-4.2, 6.35, 46.13], [-2.28, 1.05, 46.07], [-0.03, 3.52, 45.96], [-2.88, 3.57, 45.95], [-1.45, 4.4, 45.49], [-4.31, 3.46, 44.97], [-4.3, 6.29, 44.4], [-2.61, 1.26, 44.39], [-4.16, 1.99, 44.11], [-2.86, 7.04, 43.83], [-1.46, 4.7, 43.8], [-4.3, 4.7, 43.8], [-0.02, 7.04, 43.78], [-1.32, 1.99, 43.49], [-5.45, 1.26, 43.21], [-1.46, 6.29, 43.21], [-1.47, 3.46, 42.63], [-4.29, 4.39, 42.11], [-0.04, 3.57, 41.65], [-2.86, 3.52, 41.64], [-5.12, 1.04, 41.53], [-1.36, 6.35, 41.47], [-4.18, 5.82, 41.15], [-5.49, 6.89, 40.87], [-5.49, 2.34, 40.46], [-2.65, 6.03, 40.35], [-2.65, 3.2, 39.95], [-1.33, 2.13, 39.66], [-4.23, 2.71, 39.31], [-2.3, 4.74, 39.28], [-0.01, 7.18, 39.18], [-2.88, 7.26, 39.18], [-1.43, 0.69, 38.74], [-4.29, 7.14, 38.18], [-4.25, 2.62, 37.56], [-2.6, 4.96, 37.6], [-4.11, 5.7, 37.24], [-2.79, 3.35, 37.06], [-1.4, 1.01, 37.09], [-4.22, 1.02, 37.04], [-16.89, 3.36, 36.61], [-1.32, 5.64, 36.71], [-5.37, 5.31, 36.04], [-1.44, 2.57, 36.46], [-1.4, 7.14, 35.93], [-4.21, 0.51, 35.38], [-16.89, 6.95, 35.27], [-2.64, 0.04, 34.81], [-4.95, 4.59, 34.45], [-1.32, 2.48, 34.71], [-4.16, 1.89, 34.32], [-5.33, 3.01, 34.74], [-2.52, 1.54, 33.89], [-11.09, 1.69, 53.36], [-8.12, 3.2, 52.79], [-7.06, 1.95, 53.25], [-9.79, 2.57, 52.87], [-7.6, 4.68, 53.06], [-5.52, 0.1, 52.8], [-8.45, 7.0, 52.45], [-7.12, 0.52, 52.2], [-9.93, 7.11, 51.69], [-9.9, 2.57, 51.05], [-8.14, 5.39, 51.65], [-9.83, 5.6, 50.96], [-8.37, 3.28, 50.92], [-7.06, 1.0, 50.54], [-9.95, 0.98, 50.51], [-5.62, 3.33, 50.53], [-6.94, 5.71, 50.36], [-11.09, 4.95, 50.03], [-7.09, 2.6, 50.0], [-7.12, 7.12, 49.41], [-9.96, 0.68, 48.85], [-5.72, 7.27, 48.4], [-8.53, 7.18, 48.42], [-10.8, 4.73, 48.32], [-7.04, 2.66, 48.26], [-9.86, 2.13, 47.94], [-11.17, 3.2, 47.65], [-11.17, 6.03, 47.25], [-8.33, 2.34, 47.14], [-8.33, 6.89, 46.73], [-7.01, 5.82, 46.45], [-9.88, 6.35, 46.13], [-7.96, 1.05, 46.07], [-5.71, 3.52, 45.96], [-8.56, 3.57, 45.95], [-7.13, 4.4, 45.49], [-9.99, 3.46, 44.97], [-9.98, 6.29, 44.4], [-8.29, 1.26, 44.39], [-9.84, 1.99, 44.11], [-8.54, 7.04, 43.83], [-7.14, 4.7, 43.8], [-9.98, 4.7, 43.8], [-5.7, 7.04, 43.78], [-7.0, 1.99, 43.49], [-11.13, 1.26, 43.21], [-7.14, 6.29, 43.21], [-7.15, 3.46, 42.63], [-9.97, 4.39, 42.11], [-5.72, 3.57, 41.65], [-8.54, 3.52, 41.64], [-10.8, 1.04, 41.53], [-7.04, 6.35, 41.47], [-9.86, 5.82, 41.15], [-11.17, 6.89, 40.87], [-11.17, 2.34, 40.46], [-8.33, 6.03, 40.35], [-8.33, 3.2, 39.95], [-7.01, 2.13, 39.66], [-9.91, 2.7, 39.31], [-7.98, 4.74, 39.27], [-5.69, 7.19, 39.18], [-8.56, 7.26, 39.18], [-7.12, 0.69, 38.73], [-9.97, 7.11, 38.16], [-9.94, 2.6, 37.55], [-8.28, 4.95, 37.57], [-9.8, 5.69, 37.2], [-8.46, 3.33, 37.07], [-7.06, 1.0, 37.07], [-9.88, 1.0, 37.04], [-5.51, 3.35, 36.57], [-7.0, 5.61, 36.66], [-11.01, 5.33, 35.9], [-7.11, 2.57, 36.47], [-7.06, 7.12, 35.88], [-9.88, 0.52, 35.37], [-5.53, 6.92, 35.19], [-8.32, 0.03, 34.78], [-10.59, 4.63, 34.4], [-6.97, 2.5, 34.73], [-9.78, 1.93, 34.34], [-10.97, 3.08, 34.7], [-8.15, 1.54, 33.94], [-16.77, 1.69, 53.36], [-13.8, 3.2, 52.79], [-12.74, 1.95, 53.25], [-15.47, 2.57, 52.87], [-13.28, 4.68, 53.06], [-11.2, 0.1, 52.8], [-14.13, 7.0, 52.45], [-12.8, 0.52, 52.2], [-15.61, 7.11, 51.69], [-15.58, 2.57, 51.05], [-13.82, 5.39, 51.65], [-15.51, 5.6, 50.96], [-14.05, 3.28, 50.92], [-12.74, 1.0, 50.54], [-15.63, 0.98, 50.51], [-11.3, 3.33, 50.53], [-12.62, 5.71, 50.36], [-16.77, 4.95, 50.03], [-12.77, 2.6, 50.0], [-12.8, 7.12, 49.41], [-15.64, 0.68, 48.85], [-11.4, 7.27, 48.4], [-14.21, 7.18, 48.42], [-16.48, 4.73, 48.32], [-12.72, 2.66, 48.26], [-15.53, 2.13, 47.94], [-16.85, 3.2, 47.65], [-16.85, 6.03, 47.25], [-14.01, 2.34, 47.14], [-14.01, 6.89, 46.73], [-12.69, 5.82, 46.45], [-15.56, 6.35, 46.13], [-13.64, 1.05, 46.07], [-11.39, 3.52, 45.96], [-14.24, 3.57, 45.95], [-12.81, 4.4, 45.49], [-15.67, 3.46, 44.97], [-15.66, 6.29, 44.4], [-13.97, 1.26, 44.39], [-15.52, 1.99, 44.11], [-14.22, 7.04, 43.83], [-12.82, 4.7, 43.8], [-15.66, 4.7, 43.8], [-11.38, 7.04, 43.78], [-12.68, 1.99, 43.49], [-16.81, 1.26, 43.21], [-12.82, 6.29, 43.21], [-12.83, 3.46, 42.63], [-15.65, 4.39, 42.11], [-11.4, 3.57, 41.65], [-14.22, 3.52, 41.64], [-16.48, 1.04, 41.53], [-12.72, 6.35, 41.47], [-15.53, 5.82, 41.15], [-16.85, 6.89, 40.87], [-16.85, 2.34, 40.46], [-14.01, 6.03, 40.35], [-14.01, 3.2, 39.95], [-12.69, 2.13, 39.66], [-15.59, 2.72, 39.31], [-13.65, 4.74, 39.27], [-11.37, 7.18, 39.17], [-14.23, 7.28, 39.2], [-12.79, 0.69, 38.72], [-15.63, 7.13, 38.21], [-15.6, 2.63, 37.57], [-13.9, 4.94, 37.56], [-15.45, 5.69, 37.27], [-14.13, 3.33, 37.03], [-12.78, 0.98, 37.06], [-15.6, 1.01, 37.09], [-11.21, 3.28, 36.57], [-12.66, 5.61, 36.61], [-16.73, 5.28, 36.14], [-12.78, 2.54, 36.4], [-12.73, 7.12, 35.85], [-15.55, 0.54, 35.44], [-11.22, 6.97, 35.13], [-14.04, 0.05, 34.78], [-16.4, 4.67, 34.51], [-12.63, 2.45, 34.64], [-15.54, 1.96, 34.44], [-16.73, 3.07, 34.74], [-13.92, 1.57, 33.91]], "largest_force_eV_per_A": 0.042}, "notes_on_the_results": {"warnings": ["Spin–orbit coupling may close or invert GeSb₂Te₄'s gap, so its edges may be out by a few tenths of an eV.", "Alone, the slab of Si₃N₄ has states deep in its gap, as a face that isn't fully reconstructed does. Its bare levels, the dipole and the work may therefore be far from a real surface's, and so may the line-up where the crystals hardly bond.", "The joined cell has rearranged, moving an atom of Sb in GeSb₂Te₄ by 1.9 Å, and another search could end elsewhere.", "The comparison with measurements had no search of the whole zone, and took every spin–orbit shift from r²SCAN, so it doesn't test how the edges of GeSb₂Te₄ are found here."]}, "run_times": ["structure search with the learned potential PET-MAD and D3 (364 atoms): 1,642 s on 16 vCPUs (AMD EPYC).", "r²SCAN+rVV10 potentials and edges of a bulk crystal in our DFT code, 2 runs (7 to 28 atoms): 8 to 18 s each on 16 vCPUs (AMD EPYC, Intel Xeon).", "HSE06 band edges of a bulk crystal in our DFT code, 2 runs (7 to 28 atoms): 12 to 31 s each on 16 vCPUs (AMD EPYC).", "r²SCAN+rVV10 relaxation of a slab in our DFT code, 6 runs (112 to 364 atoms): 73 to 5,645 s each on 16 vCPUs (AMD EPYC, Intel Xeon).", "r²SCAN+rVV10 single point of a slab in our DFT code, 2 runs (364 atoms): 1,050 to 1,381 s each on 60 vCPUs (Intel Xeon).", "r²SCAN+rVV10 single point of a slab in our DFT code, 3 runs (112 to 252 atoms): 77 to 444 s each on 16 vCPUs (AMD EPYC, Intel Xeon).", "HSE06 band edges of GeSb₂Te₄, at listed points and over the zone, in our DFT code (7 atoms): 35 s on 16 vCPUs (Intel Xeon).", "HSE06 band edges of GeSb₂Te₄ over the zone, without and with spin–orbit coupling, each started from r²SCAN, in our DFT code (7 atoms): 131 s on 16 vCPUs (Intel Xeon).", "HSE06 band edges of Si₃N₄, at listed points and over the zone, in our DFT code (28 atoms): 23 s on 16 vCPUs (AMD EPYC)."]}